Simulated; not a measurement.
{"formula": "CsCm2F8", "space_group": "C2/m", "property": "band gap", "method": {"name": "HSE06, without phonons or spin–orbit coupling", "program": "dft"}, "notes": ["HSE06 exaggerates a metal's splitting of the spins, and can make a half-metal of one that really has no such gap, or no moments.", "The calculation keeps the crystal's symmetry, so it could miss a gap that needs orbitals or charges to order, or atoms to pair.", "The remaining notes are on the crystal's structure and ground state.", "Nearly all the compounds of Cm from which the hull is built are copies of like elements' compounds, so a missing competing phase is likelier than usual.", "A partly filled 5f shell has several states in r²SCAN, and a calculation can end in one that is up to 0.1 eV per atom above the lowest, with another gap and another ranking of the magnetic orders.", "The ground state's moments on curium are the spins alone, without the orbital moments that spin–orbit coupling brings. The real moments on curium, and their order, may be quite different, or they may vanish.", "r²SCAN can choose the wrong magnetic order in a metal."], "caution": "Some of these results are doubtful; see the notes after them.", "structure": {"cell": {"a": 7.134, "b": 11.196, "c": 4.471, "beta": 96.31}, "sites": [["Cs", "2a", 0, 0, 0], ["Cm", "4h", 0, 0.3265, 0.5], ["F", "4g", 0, 0.2793, 0], ["F", "4i", 0.4068, 0, 0.2497], ["F", "8j", 0.1884, 0.151, 0.5571]], "relaxed_in": "r²SCAN", "starting_structure": "a guess, made by putting other elements into another crystal's structure, with its cell estimated from like compounds, by learned potentials and a fit to DFT's volumes"}, "values": {"band_gap_eV": 0.0, "gap_of_one_spin_eV": 7.72}, "ground_state": {"method": "r²SCAN", "program": "dft", "energy_above_hull_meV_per_atom": 0, "band_gap_eV": 0.0, "band_gap_with_spin_orbit_eV": 0.0, "magnetic_order": "ferromagnetic", "kind_of_order_is_decided_in_this_method": false}, "notes_on_the_results": {"notes": ["The bands touch, cross or nearly do, so any gap is under 0.05 eV.", "The band edges aren't followed once the gap has closed, so how far the bands overlap or have crossed is unknown.", "It is a half-metal in HSE06: the minority spin has a gap of 7.72 eV, with the Fermi level about 2.0 eV above the gap's lower edge.", "In r²SCAN it is a half-metal too.", "The remaining notes are on the crystal's structure and ground state.", "The magnetic order is undecided, since the lowest states are too close to rank with confidence.", "The ground state's Fermi level lies about 0.2 eV below a gap of about 3.7 eV, with 1 hole between them for every 11 atoms. r²SCAN puts the filled 5f levels of curium too high and the empty ones too low, which can close a gap, and then makes its magnetic order unreliable. Such salts are usually insulators, so the real crystal may well have a gap."], "on_the_method": {"known_error": "In our tests HSE06 and r²SCAN disagreed on which magnets are half-metals, as on Co₂MnSi and Co₂FeSi, and we have no test of one spin's gap against measurement."}}, "run_times": {"this_property": ["HSE06 single point with band energies, 2 runs (11 atoms, 90 k-points, bands at 14 k-points, spin-polarised): 8.0 to 9.9 min each on 16 vCPUs (Intel Xeon).", "PBEsol+U single point, 3 runs (11 atoms, 16 k-points, spin-polarised): 11 to 14 s each on 4 vCPUs (Intel Xeon), summing to 38 s.", "PBEsol+U search for the lowest filling of the orbitals (11 atoms, 16 k-points, spin-polarised, light settings): 9 s on 4 vCPUs (Intel Xeon).", "Together these used 4.8 vCPU-hours."]}}